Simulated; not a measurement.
{"formula": "Ra2CeO4", "space_group": "Pbam", "property": "Bader charges", "method": {"name": "r²SCAN, with Bader's analysis of the density", "program": "our DFT code", "known_error": "In our tests on over 100 crystals, our DFT code's and VASP's mean charges of an element differed by 0.01 e in the median, and by about 0.3 e at most, in perchlorates, where our DFT code's match a calculation with all the electrons."}, "notes": ["A Bader charge is not an oxidation state: in a salt it's usually smaller, and in an alloy it also counts how the atoms share the space.", "Our own script averages the atoms' charges, and gives any maximum of the density on a bond between two like atoms of a non-metal or metalloid to those atoms.", "The values leave out spin–orbit coupling.", "The remaining notes are on the crystal's structure and ground state.", "Nearly all the compounds of Ra from which the hull is built are copies of like elements' compounds, so a missing competing phase is likelier than usual.", "The gap in r²SCAN is typically 20 to 30% too narrow, by our tests.", "With spin–orbit coupling a gap in r²SCAN is usually too narrow, so it needn't be nearer the real one than the gap without."], "structure": {"cell": {"a": 6.659, "b": 11.092, "c": 3.739}, "sites": [["Ra", "4g", 0.0599, 0.3227, 0], ["Ce", "2b", 0, 0, 0.5], ["O", "4g", 0.2038, 0.046, 0], ["O", "4h", 0.1327, 0.8195, 0.5]], "relaxed_in": "r²SCAN", "starting_structure": "a guess, made by putting other elements into another crystal's structure, with its cell estimated from like compounds, by learned potentials and a fit to DFT's volumes"}, "values": {"mean_charges_e": {"Ra": 1.57, "Ce": 2.29, "O": -1.36}, "mean_basin_volumes_Å3": {"Ra": 27.7, "Ce": 16.8, "O": 16.5}}, "ground_state": {"method": "r²SCAN", "program": "our DFT code", "energy_above_hull_meV_per_atom": 23, "magnetic_order": "none"}, "run_times": {"this_property": ["Our DFT code, r²SCAN single point with Bader charges (14 atoms, 150 k-points): 66 s on 4 vCPUs (Intel Xeon)."]}}